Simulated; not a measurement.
{"formula": "RbSi2O4(OH)", "space_group": "Pna2_1", "property": "Bader charges", "method": {"name": "r²SCAN, with Bader's analysis of the density", "program": "our DFT code", "known_error": "In our tests on over 100 crystals, our DFT code's and VASP's mean charges of an element differed by 0.01 e in the median, and by about 0.3 e at most, in perchlorates, where our DFT code's match a calculation with all the electrons."}, "notes": ["Sites are numbered by element in the order of the structure's list, and are given only where an element's atoms differ by 0.05 e or more.", "A Bader charge is not an oxidation state: in a salt it's usually smaller, and in an alloy it also counts how the atoms share the space.", "Our own script averages the atoms' charges, and gives any maximum of the density on a bond between two like atoms of a non-metal or metalloid to those atoms.", "The remaining notes are on the crystal's structure and ground state.", "The gap in r²SCAN is typically 20 to 30% too narrow, by our tests."], "structure": {"cell": {"a": 12.805, "b": 4.804, "c": 8.29}, "sites": [["Rb", "4a", 0.0365, 0.032, 0], ["H", "4a", 0.0139, 0.5175, 0.2518], ["Si", "4a", 0.1861, 0.5105, 0.6896], ["Si", "4a", 0.1922, 0.5064, 0.3154], ["O", "4a", 0.0773, 0.6371, 0.7413], ["O", "4a", 0.0831, 0.6412, 0.2593], ["O", "4a", 0.1901, 0.4021, 0.502], ["O", "4a", 0.2154, 0.2358, 0.798], ["O", "4a", 0.2174, 0.2333, 0.2062]], "relaxed_in": "r²SCAN", "starting_structure": "a guess, made by putting other elements into another crystal's structure, and relaxing or resizing it with learned potentials"}, "values": {"mean_charges_e": {"Rb": 0.9, "H": 0.66, "Si": 3.34, "O": -1.65}, "charges_of_unlike_sites_e": {"O1": -1.6, "O2": -1.56, "O3": -1.7, "O4": -1.69, "O5": -1.69}, "mean_basin_volumes_Å3": {"Rb": 27.3, "H": 1.2, "Si": 2.8, "O": 18.5}}, "ground_state": {"method": "r²SCAN", "program": "our DFT code", "energy_above_hull_meV_per_atom": 0, "magnetic_order": "none"}, "run_times": {"this_property": ["Our DFT code, r²SCAN single point with Bader charges (36 atoms, 96 k-points): 37 s on 16 vCPUs (Intel Xeon)."]}}